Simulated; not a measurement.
{"material": "Pnnm PtO₂(010) on I4₁/amd HfSiO₄(101)", "family": "junctions of semiconductors and insulators", "design": {"substrate": "HfSiO4", "film": "PtO2", "fit": 1}, "method": "One abrupt interface between two stoichiometric slabs in vacuum, at 0 K, with the film strained to the substrate. Indices are on the axes of each space group's standard setting. Each crystal was relaxed beforehand in r²SCAN+rVV10 in VASP. The learned potential PET-MAD ranked its faces and endings, and with D3 chose the arrangement, and but for magnetic metals and some other magnets set the film's thinning and inner displacements and each slab's far face, which DFT holds as they are. r²SCAN+rVV10 in our DFT code (PAW, 480 eV, dipole correction) relaxed up to 6 Å on each side of the interface, and the same atoms of each slab alone, for up to three pairs of endings. The values are those of the pair with the highest work of separation less the cost of its two cuts, which is the potential's less what the bare slabs gain in DFT. Band edges are those of the unstrained bulk crystals in HSE06, plus any spin–orbit shift from r²SCAN in VASP, lined up by the atoms' potentials in each slab's middle, and followed to the interface along any field there.", "check_against_measurements": {"summary": "The valence offsets were compared with published measurements on 103 pairs, whatever face was measured, and the conduction offsets on 40, many of them derived from measured gaps. They were 0.91 and 0.93 eV off (root mean square). Half of the valence offsets were within 0.38 eV, but 19 missed by over 1 eV, and the worst by 3.9 eV. Sorted afterwards, those with a face that is said to be made neutral by a partly filled plane, or with a warning of a field, did no better than predicting no change, and those with a gap of over 6 eV were about 1.2 eV off. The work and the dipole are unchecked. About a fifth of the library was added after this comparison: most of its magnets, ordered alloys and semimetals, every crystal of over 24 atoms, and those with Pr, Nd or a noble gas.", "properties": {"valence offset": {"bar": "missed, with a mean error in a change of 0.92 eV, against a bar of 0.35 and 1.76 for predicting no change", "least_change_taken_as_resolved": "0.95 eV"}, "conduction offset": {"bar": "missed, with a mean error in a change of 0.70 eV, against a bar of 0.35 and 1.42 for predicting no change", "least_change_taken_as_resolved": "0.95 eV"}}}, "warnings": ["Nothing tests how far the two crystals would react in time, or whether this interface could be grown. Other faces, endings or oxygen contents can give very different values."], "caution": "Some of these results are doubtful; see the notes after them.", "substrate": {"formula": "HfSiO4", "space_group": "I4_1/amd", "lattice_lengths_A": [6.557, 6.557, 5.963], "face": "(101)", "cells_in_the_ending": 1, "outer_planes_before_relaxing": "Hf, O₃ at 0.4 Å, SiO at 1.1 Å, SiO at 2.2 Å", "on_the_relaxed_bare_face": "each element's outermost atom lies at a depth of 0.0 Å for O, 0.2 Å for Hf and 0.8 Å for Si", "hse06_gap_eV": 7.29, "r2scan_rvv10_gap_without_spin_orbit_coupling_eV": 6.06, "spin_orbit_coupling_included": true, "bare_ionisation_energy_eV": 7.26, "bare_electron_affinity_eV": -0.03}, "film": {"formula": "PtO2", "space_group": "Pnnm", "lattice_lengths_A": [4.501, 4.525, 3.154], "face": "(010)", "cells_in_the_ending": 1, "outer_planes_before_relaxing": "O, Pt at 1.1 Å, O₂ at 2.2 Å (the cut goes through a plane of O₂, and leaves it partly filled, with O)", "on_the_relaxed_bare_face": "each element's outermost atom lies at a depth of 0.0 Å for O and 1.1 Å for Pt", "note": "The lattice lengths are the unstrained crystal's, and the bare levels the strained film's.", "hse06_gap_eV": 2.11, "r2scan_rvv10_gap_without_spin_orbit_coupling_eV": 0.87, "spin_orbit_coupling_included": true, "bare_ionisation_energy_eV": 8.33, "bare_electron_affinity_eV": 6.22}, "fit": "2 cells of PtO₂(010) on 1 of HfSiO₄(101), with [101] along [1-1-1], in 29.1 Å² and 120 atoms; the film is strained by +3.9% and −1.6% in the plane and −0.6% along its normal", "values": {"valence_offset_eV": 1.79, "conduction_offset_eV": -3.39, "work_of_separation_J_per_m2": 1.57, "shortest_distance_across_A": 2.09, "interface_dipole_eV": 2.85, "alignment": "straddling (type I), with the lower conduction edge in PtO₂ and the higher valence edge in PtO₂"}, "standard_errors": {}, "definitions": {"valence_offset_eV": "The film's valence edge less the substrate's.", "conduction_offset_eV": "The film's conduction edge less the substrate's.", "work_of_separation_J_per_m2": "The energy to part the interface into two relaxed slabs, with the film still strained.", "shortest_distance_across_A": "The shortest distance between an atom of the substrate and one of the film.", "interface_dipole_eV": "How far joining raises the film's levels against the substrate's, from where a common vacuum level puts them."}, "search": ["the learned potential PET-MAD, with D3's dispersion, relaxed 32 placings, and has a work of separation of 1.49 J/m² for this one", "HfSiO₄ ends, before relaxing and in one cell of its face, in Hf, O₃ at 0.4 Å, SiO at 1.1 Å, SiO at 2.2 Å", "PtO₂ ends, before relaxing and in one cell of its face, in O, Pt at 1.1 Å, O₂ at 2.2 Å (the cut goes through a plane of O₂, and leaves it partly filled, with O)"], "other_endings": [], "bonding": "shortest distance across 2.09 Å (O–Hf, the film's atom first); contacts within 1.17 times their covalent radii and 0.7 Å of both atoms' shortest: O–Hf 3.4 per nm² at 2.09 Å, Pt–O 6.9 per nm² at 2.20 Å", "structure": {"cell_A": [[5.512, 0.0, 0.0], [1.612, 5.271, 0.0], [0.0, 0.0, 57.6]], "symbols": "Hf O O O O Si Si O O O O Hf Hf O O O O Si Si O O O O Hf Hf O O O O Si Si O O O O Hf Hf O O O O Si Si O O O O Hf Hf O O O O Si Si O O O O Hf O Pt O O Pt O O Pt O O Pt O O Pt O O Pt O O Pt O O Pt O O Pt O O Pt O O Pt O O Pt O O Pt O O Pt O O Pt O O Pt O O Pt O O Pt O O Pt O O Pt O", "substrate_atoms": 60, "positions_from_the_learned_potential_A": [[4.5, 3.33, 6.93], [3.13, 4.77, 6.76], [5.48, 1.6, 6.76], [2.88, 2.13, 7.22], [6.06, 4.49, 7.57], [0.28, 0.2, 7.5], [2.95, 2.19, 8.79], [4.29, 3.17, 8.94], [0.4, 0.3, 9.18], [1.69, 2.77, 9.6], [3.14, 0.81, 9.6], [5.82, 4.31, 9.89], [1.39, 1.03, 10.96], [5.47, 2.54, 11.31], [4.03, 4.49, 11.31], [6.78, 5.02, 11.58], [2.86, 2.11, 12.07], [4.16, 3.08, 12.09], [6.92, 5.12, 13.19], [1.1, 0.81, 13.21], [4.3, 3.18, 13.7], [4.0, 0.39, 13.99], [1.55, 3.71, 13.99], [2.55, 1.89, 14.29], [5.31, 3.93, 15.4], [2.24, 0.15, 15.7], [0.8, 2.1, 15.7], [3.55, 2.63, 15.99], [6.76, 5.0, 16.48], [0.94, 0.69, 16.5], [3.69, 2.73, 17.6], [5.0, 3.7, 17.62], [1.08, 0.8, 18.11], [2.39, 3.28, 18.4], [3.83, 1.33, 18.4], [6.45, 4.77, 18.7], [2.08, 1.54, 19.81], [6.14, 3.03, 20.11], [4.7, 4.99, 20.11], [0.33, 0.24, 20.4], [3.53, 2.61, 20.89], [4.84, 3.58, 20.91], [0.47, 0.35, 22.01], [1.77, 1.31, 22.03], [4.94, 3.66, 22.54], [4.67, 0.89, 22.79], [2.22, 4.21, 22.78], [3.22, 2.38, 23.13], [5.95, 4.4, 24.2], [2.9, 0.62, 24.43], [1.44, 2.59, 24.43], [4.14, 3.06, 25.08], [0.32, 0.24, 25.15], [1.64, 1.21, 25.24], [4.44, 3.28, 26.7], [5.74, 4.25, 26.4], [1.78, 1.31, 26.8], [3.28, 4.03, 27.61], [4.82, 1.95, 27.61], [0.15, 0.11, 27.24], [5.84, 2.28, 50.84], [5.26, 3.9, 49.81], [1.23, 2.95, 48.79], [3.94, 2.91, 48.72], [2.49, 3.88, 47.61], [6.53, 4.83, 46.58], [5.72, 2.18, 46.41], [5.26, 3.88, 45.38], [1.22, 2.94, 44.34], [3.98, 2.94, 44.17], [2.5, 3.88, 43.13], [6.53, 4.82, 42.1], [5.73, 2.18, 41.92], [5.26, 3.88, 40.89], [1.22, 2.94, 39.85], [3.98, 2.94, 39.68], [2.5, 3.88, 38.64], [6.53, 4.82, 37.6], [5.73, 2.18, 37.43], [5.26, 3.88, 36.39], [1.22, 2.94, 35.35], [3.98, 2.94, 35.18], [2.48, 3.87, 34.15], [6.32, 4.67, 33.36], [5.49, 2.02, 32.65], [5.26, 3.89, 31.89], [1.57, 3.22, 31.27], [4.29, 3.17, 30.29], [2.48, 3.79, 29.65], [6.25, 4.62, 28.89], [3.89, 4.91, 50.84], [1.7, 1.26, 49.81], [3.18, 0.31, 48.79], [0.38, 0.27, 48.72], [4.44, 1.24, 47.61], [2.97, 2.19, 46.58], [3.77, 4.82, 46.41], [1.69, 1.25, 45.38], [3.17, 0.31, 44.34], [0.41, 0.3, 44.17], [4.45, 1.24, 43.13], [2.97, 2.18, 42.1], [3.78, 4.82, 41.92], [1.69, 1.25, 40.89], [3.17, 0.31, 39.85], [0.41, 0.3, 39.68], [4.45, 1.24, 38.64], [2.97, 2.18, 37.6], [3.78, 4.82, 37.43], [1.69, 1.25, 36.39], [3.17, 0.31, 35.35], [0.41, 0.3, 35.18], [4.43, 1.23, 34.15], [2.74, 2.02, 33.36], [3.54, 4.65, 32.65], [1.7, 1.25, 31.87], [3.54, 0.56, 31.27], [0.71, 0.52, 30.28], [4.35, 1.26, 29.65], [2.56, 1.9, 29.14]], "relaxed_positions_A": [[4.5, 3.33, 6.93], [3.13, 4.77, 6.76], [5.48, 1.6, 6.76], [2.88, 2.13, 7.22], [6.06, 4.49, 7.57], [0.28, 0.2, 7.5], [2.95, 2.19, 8.79], [4.29, 3.17, 8.94], [0.4, 0.3, 9.18], [1.69, 2.77, 9.6], [3.14, 0.81, 9.6], [5.82, 4.31, 9.89], [1.39, 1.03, 10.96], [5.47, 2.54, 11.31], [4.03, 4.49, 11.31], [6.78, 5.02, 11.58], [2.86, 2.11, 12.07], [4.16, 3.08, 12.09], [6.92, 5.12, 13.19], [1.1, 0.81, 13.21], [4.3, 3.18, 13.7], [4.0, 0.39, 13.99], [1.55, 3.71, 13.99], [2.55, 1.89, 14.29], [5.31, 3.93, 15.4], [2.24, 0.15, 15.7], [0.8, 2.1, 15.7], [3.55, 2.63, 15.99], [6.76, 5.0, 16.48], [0.94, 0.69, 16.5], [3.69, 2.73, 17.6], [5.0, 3.7, 17.62], [1.08, 0.8, 18.11], [2.39, 3.28, 18.4], [3.83, 1.33, 18.4], [6.45, 4.77, 18.7], [2.08, 1.54, 19.81], [6.14, 3.03, 20.11], [4.7, 4.99, 20.11], [0.33, 0.24, 20.4], [3.53, 2.61, 20.89], [4.84, 3.58, 20.91], [0.47, 0.35, 22.01], [1.77, 1.31, 22.03], [4.95, 3.66, 22.54], [4.67, 0.89, 22.79], [2.22, 4.2, 22.79], [3.22, 2.38, 23.13], [5.95, 4.4, 24.2], [2.89, 0.62, 24.42], [1.44, 2.59, 24.42], [4.13, 3.05, 25.1], [0.32, 0.23, 25.15], [1.64, 1.21, 25.23], [4.44, 3.29, 26.72], [5.75, 4.25, 26.39], [1.77, 1.31, 26.79], [3.28, 4.04, 27.62], [4.83, 1.96, 27.62], [0.15, 0.11, 27.24], [5.84, 2.28, 50.82], [5.27, 3.9, 49.79], [1.23, 2.95, 48.77], [3.94, 2.91, 48.7], [2.5, 3.88, 47.59], [6.53, 4.83, 46.55], [5.72, 2.19, 46.39], [5.26, 3.88, 45.36], [1.22, 2.94, 44.32], [3.98, 2.94, 44.15], [2.5, 3.88, 43.11], [6.54, 4.82, 42.08], [5.73, 2.19, 41.9], [5.26, 3.88, 40.86], [1.22, 2.94, 39.83], [3.98, 2.94, 39.66], [2.5, 3.88, 38.62], [6.54, 4.82, 37.58], [5.73, 2.19, 37.4], [5.26, 3.88, 36.37], [1.22, 2.94, 35.33], [3.98, 2.94, 35.16], [2.48, 3.87, 34.13], [6.28, 4.64, 33.38], [5.47, 2.0, 32.59], [5.27, 3.89, 31.87], [1.58, 3.23, 31.29], [4.28, 3.16, 30.28], [2.48, 3.78, 29.66], [6.24, 4.62, 28.88], [3.89, 4.91, 50.82], [1.71, 1.26, 49.79], [3.18, 0.32, 48.77], [0.38, 0.27, 48.7], [4.45, 1.25, 47.59], [2.97, 2.19, 46.55], [3.77, 4.82, 46.39], [1.7, 1.25, 45.36], [3.17, 0.31, 44.32], [0.42, 0.31, 44.15], [4.45, 1.25, 43.11], [2.98, 2.19, 42.08], [3.78, 4.82, 41.9], [1.7, 1.25, 40.86], [3.17, 0.31, 39.83], [0.42, 0.31, 39.66], [4.45, 1.25, 38.62], [2.98, 2.19, 37.58], [3.78, 4.82, 37.4], [1.7, 1.25, 36.37], [3.17, 0.31, 35.33], [0.42, 0.31, 35.16], [4.43, 1.24, 34.13], [2.71, 2.0, 33.38], [3.52, 4.64, 32.59], [1.7, 1.26, 31.84], [3.55, 0.56, 31.28], [0.71, 0.53, 30.24], [4.35, 1.26, 29.66], [2.56, 1.89, 29.14]], "largest_force_eV_per_A": 0.063}, "notes_on_the_results": {"warnings": ["Alone, the slab of PtO₂ has states deep in its gap, as a face that isn't fully reconstructed does. Its bare levels, the dipole and the work may therefore be far from a real surface's, and so may the line-up where the crystals hardly bond.", "The joined cell has next to no gap in r²SCAN, so the offsets depend on how the states there are filled."]}, "run_times": ["structure search with the learned potential PET-MAD and D3 (120 atoms): 491 s on 16 vCPUs (AMD EPYC).", "r²SCAN+rVV10 potentials and edges of a bulk crystal in our DFT code, 2 runs (6 to 12 atoms): 5 to 7 s each on 16 vCPUs (AMD EPYC).", "HSE06 band edges of a bulk crystal in our DFT code, 2 runs (6 to 12 atoms): 6 to 29 s each on 16 vCPUs (AMD EPYC, Intel Xeon).", "r²SCAN+rVV10 relaxation of a slab in our DFT code, 3 runs (60 to 120 atoms): 56 to 339 s each on 16 vCPUs (AMD EPYC, Intel Xeon).", "r²SCAN+rVV10 single point of a slab in our DFT code, 3 runs (60 to 120 atoms): 32 to 350 s each on 16 vCPUs (Intel Xeon)."]}